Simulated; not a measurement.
{"material": "amorphous Ge₂₁Sb₁₉Si₁₂Te₃₈.₄Se₉.₆", "family": "chalcogenide glasses", "design": {"Ge": 21, "As": 0, "Sb": 19, "Si": 12, "Ga": 0, "chalcogens": {"Te": 80, "Se": 20}}, "nominal_atomic_percent": {"Ge": 21, "Sb": 19, "Si": 12, "Te": 38.4, "Se": 9.6}, "method": "One small cell of this glass, which a learned potential quenched from the melt. r²SCAN-D3 in the DFT code relaxed the atoms without spin, in a cell whose volume the potential had set, and HSE06 was run on the result. A gap lies between a cell's highest filled and lowest empty levels at Γ. The gap without tail states leaves about four orbitals per hundred atoms out of each band. The formation energy is from the elements' crystals, with no correction. The quench is many orders of magnitude faster than any real melt's, and the glass has no hydrogen or pores, so a deposited film may be denser or lighter. This composition may crystallise or unmix when it is really melted. In tests r²SCAN-D3 lowered the potential's resting cells by 20 to 75 meV/atom, so the potential's structures are approximate.", "check_against_measurements": "None of these values has been checked against measurements.", "atoms_in_the_cell": {"Ge": 17, "Sb": 16, "Se": 7, "Si": 10, "Te": 31}, "shows_crystalline_order": false, "formation_energy_ev_per_atom": 0.018, "r2scan_gap_ev": 0.215, "r2scan_gap_without_tail_states_ev": 0.839, "hse06_gap_ev": 0.31, "hse06_gap_without_tail_states_ev": 1.068, "relaxation": {"converged": true, "steps": 16, "energy_change_ev": -1.996, "largest_force_left_ev_per_angstrom": 0.051}, "structure_from_the_learned_potential": {"cubic_cell_side_angstrom": 13.797, "positions_angstrom": {"Ge": [[5.068, 3.494, 12.903], [5.924, 11.403, 3.166], [2.965, 12.89, 11.045], [4.549, 13.467, 3.196], [5.664, 7.35, 3.379], [10.523, 4.365, 4.359], [6.706, 1.431, 13.036], [5.976, 1.767, 3.238], [4.737, 6.045, 12.097], [11.546, 5.845, 12.583], [8.729, 3.789, 11.076], [7.61, 10.216, 7.489], [13.34, 0.886, 9.369], [0.807, 13.532, 3.025], [2.674, 10.339, 1.665], [11.067, 10.697, 6.164], [12.865, 2.467, 11.331]], "Sb": [[6.823, 4.816, 9.493], [9.46, 13.683, 8.359], [3.693, 5.489, 3.73], [5.827, 9.883, 12.44], [8.682, 1.112, 11.029], [5.281, 0.01, 7.225], [13.208, 11.952, 9.557], [8.087, 8.176, 1.87], [10.915, 8.737, 1.116], [2.7, 13.034, 1.157], [10.201, 8.362, 12.146], [11.258, 3.785, 0.633], [7.331, 10.783, 0.969], [13.74, 5.636, 4.965], [12.74, 11.622, 3.481], [0.842, 13.258, 12.665]], "Se": [[3.718, 6.899, 0.4], [12.965, 5.082, 7.392], [0.122, 6.304, 12.828], [13.211, 8.144, 9.432], [2.174, 5.957, 9.725], [11.298, 5.72, 2.375], [1.66, 1.562, 8.34]], "Si": [[2.006, 9.353, 11.775], [10.59, 11.666, 9.595], [13.708, 2.003, 3.145], [7.009, 7.332, 5.39], [0.629, 6.642, 8.166], [3.565, 9.083, 13.56], [3.18, 1.282, 10.004], [7.177, 5.034, 5.631], [8.653, 8.694, 4.38], [0.921, 7.397, 10.999]], "Te": [[2.985, 10.564, 9.789], [4.168, 9.552, 3.815], [0.429, 9.371, 2.694], [10.011, 9.438, 8.45], [1.303, 3.128, 4.938], [6.644, 12.069, 9.061], [5.075, 13.013, 12.662], [11.653, 1.444, 7.481], [7.694, 0.624, 1.54], [5.577, 1.987, 9.335], [11.039, 0.937, 12.577], [13.771, 10.551, 12.775], [13.612, 11.309, 6.875], [10.865, 11.572, 1.365], [8.034, 11.148, 4.927], [2.616, 2.653, 12.045], [8.351, 4.285, 13.619], [11.105, 8.309, 4.836], [2.609, 13.288, 4.919], [4.296, 3.465, 1.71], [7.241, 7.367, 12.328], [4.804, 4.246, 6.01], [7.93, 4.292, 3.361], [0.36, 3.273, 1.038], [8.741, 4.407, 7.476], [11.206, 4.468, 10.311], [9.548, 11.376, 11.862], [11.214, 1.812, 3.476], [1.833, 7.447, 6.114], [7.359, 0.862, 5.612], [5.974, 8.152, 7.523]]}}, "structure_relaxed_by_dft": {"cubic_cell_side_angstrom": 13.797, "positions_angstrom": {"Ge": [[4.976, 3.518, 13.16], [5.795, 11.447, 3.109], [3.035, 12.819, 11.104], [4.467, 13.58, 3.264], [5.476, 7.445, 3.226], [10.753, 4.362, 4.2], [7.085, 1.971, 13.256], [6.192, 1.697, 3.517], [4.581, 5.859, 11.951], [11.642, 5.939, 12.554], [8.849, 3.741, 10.997], [7.601, 10.259, 7.57], [13.183, 0.879, 9.283], [0.849, 13.451, 3.088], [2.68, 10.234, 1.619], [11.006, 10.766, 6.189], [12.829, 2.38, 11.359]], "Sb": [[6.951, 5.046, 9.616], [9.542, 13.642, 8.15], [3.638, 5.504, 3.685], [5.844, 10.205, 12.453], [8.563, 1.068, 10.891], [5.551, 13.553, 7.232], [13.28, 11.912, 9.518], [7.934, 8.018, 1.81], [10.865, 8.842, 1.337], [2.673, 12.913, 1.2], [10.095, 8.399, 12.405], [11.545, 3.707, 0.503], [7.367, 10.733, 1.069], [13.698, 5.501, 4.894], [12.904, 11.444, 3.568], [0.873, 13.219, 12.684]], "Se": [[3.839, 6.95, 0.243], [12.688, 5.341, 7.293], [0.203, 6.453, 12.913], [13.215, 8.157, 9.54], [2.06, 5.897, 9.62], [11.338, 5.694, 2.161], [1.598, 1.466, 8.385]], "Si": [[2.044, 9.364, 11.75], [10.675, 11.737, 9.657], [13.752, 1.942, 3.146], [6.707, 7.485, 5.307], [0.498, 6.701, 8.12], [3.651, 9.151, 13.46], [3.109, 1.158, 10.039], [7.091, 5.22, 5.63], [8.46, 8.683, 4.325], [0.992, 7.383, 11.009]], "Te": [[3.04, 10.583, 9.776], [4.025, 9.616, 3.863], [0.356, 9.241, 2.362], [10.054, 9.505, 8.54], [1.026, 2.908, 5.213], [6.784, 12.007, 9.334], [5.095, 12.961, 12.726], [11.651, 1.461, 7.253], [7.718, 0.64, 1.614], [5.317, 1.873, 9.084], [10.922, 0.837, 12.467], [13.775, 10.557, 12.662], [13.625, 11.074, 6.855], [10.956, 11.714, 1.554], [7.849, 11.148, 4.883], [2.646, 2.407, 12.189], [8.483, 4.267, 13.588], [10.878, 8.33, 4.928], [2.565, 13.188, 5.069], [4.31, 3.245, 1.978], [6.958, 7.142, 11.58], [4.771, 4.187, 5.902], [8.099, 4.246, 3.536], [0.583, 3.279, 1.149], [8.77, 4.916, 7.51], [11.315, 4.414, 10.26], [10.087, 11.348, 12.079], [11.198, 1.821, 3.137], [1.647, 7.479, 6.039], [7.608, 1.119, 5.93], [5.814, 8.334, 7.498]]}}, "run_times": ["a learned potential's quench at 0.5 K/ps in LAMMPS, 4 melts to a run, 4 runs (399 to 401 atoms): 6,908 to 7,629 s each on 4 vCPUs (AMD EPYC).", "a learned potential's quench of 6 small cells in LAMMPS (82 atoms): 263 s on 4 vCPUs (AMD EPYC).", "r²SCAN-D3 relaxation, 6 runs (78 to 83 atoms): 110 to 434 s each on 16 vCPUs (AMD EPYC, Intel Xeon).", "r²SCAN-D3 single point, 6 runs (78 to 83 atoms): 10 to 33 s each on 16 vCPUs (AMD EPYC, Intel Xeon).", "HSE06 single point, 6 runs (78 to 83 atoms): 27 to 58 s each on 16 vCPUs (AMD EPYC, Intel Xeon)."]}